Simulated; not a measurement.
{"formula": "TiTa3Mn8", "space_group": "P3m1", "property": "plasma frequency and Fermi velocity", "method": {"name": "r²SCAN", "program": "The DFT code and BoltzTraP2 26.3.1", "known_error": "In our tests on 28 metals, its plasma frequencies missed the measured ones by 13% in the median and were mostly too high, most of all in the magnets Fe and FeSn, at 1.7 and 2.6 times the measured."}, "notes": ["BoltzTraP2 interpolated the bands from 3363 irreducible k-points. The sums over the Fermi surface are at 300 K, without spin–orbit coupling, averaged over magnetic domains. The plasma frequency is Drude's, unscreened. All electrons are taken to have one mean free path λ, which isn't calculated. Correlations that make electrons heavier are left out.", "These are the figures of the magnetic order that is given, and can change much with that order.", "The remaining notes are on the crystal's structure and ground state.", "A non-collinear magnetic order, of which none was calculated, may be lower.", "r²SCAN can give a metal moments that are too large, or that the real one lacks, and can choose the wrong order."], "caution": "The crystal's structure or ground state is in some doubt; see the notes after the results.", "values": {"plasma_frequency_eV": 1.7, "rms_fermi_velocity_1e5_m_per_s": 1.44, "resistivity_times_mean_free_path_1e-16_ohm_m2": 26.5, "lowest_plasma_frequency_eV": 1.47, "highest_plasma_frequency_eV": 2.09, "resistivity_times_mean_free_path_along_best_axis_1e-16_ohm_m2": 17.5, "resistivity_times_mean_free_path_along_worst_axis_1e-16_ohm_m2": 35.7}, "structure": {"cell": {"a": 4.969, "c": 7.961}, "sites": [["Ti", "1a", 0, 0, 0], ["Ta", "1a", 0, 0, 0.363], ["Ta", "1b", "1/3", "2/3", 0.5], ["Ta", "1b", "1/3", "2/3", 0.8618], ["Mn", "1c", "2/3", "1/3", 0.4313], ["Mn", "1c", "2/3", "1/3", 0.9321], ["Mn", "3d", 0.4949, 0.5051, 0.1804], ["Mn", "3d", 0.8381, 0.1619, 0.6823]], "relaxed_in": "r²SCAN", "starting_structure": "a guess, made by putting other elements into another crystal's structure, and relaxing or resizing it with learned potentials"}, "ground_state": {"method": "r²SCAN", "program": "dft", "energy_above_hull_meV_per_atom": 3, "magnetic_order": "antiferromagnetic"}, "notes_on_the_results": {"notes": ["The plasma frequency is 1.47 eV in the ab plane and 2.09 along c, with a root mean square of 1.70. On their own k-mesh, these sums have 0.76 states per eV and atom at the Fermi level.", "The resistivity times λ is 35.7 × 10⁻¹⁶ Ω m² in the ab plane and 17.5 along c, with a harmonic mean of 26.5.", "The remaining notes are on the crystal's structure and ground state.", "In its magnetic order, a distortion strains the crystal by up to 1.3% and shifts atoms by up to 0.08 Å, which is averaged out in the structure that is given."]}, "run_times": {"this_property": ["r²SCAN single point with band energies, 29 runs (24 atoms, 280 k-points, spin-polarised): from 93 s (bands at 70 k-points) to 5.0 min (bands at 281 k-points) on 16 vCPUs (AMD EPYC), summing to 1.8 h.", "BoltzTraP2, band interpolation and Boltzmann transport, 4 runs (24 atoms, 30 bands): from 5 s (70 irreducible k-points) to 16 s (1,220 irreducible k-points) on 4 vCPUs, summing to 32 s.", "BoltzTraP2, band interpolation and Boltzmann transport (24 atoms, 30 bands, 3,363 irreducible k-points): 32 s on 32 vCPUs (AMD EPYC).", "Together these used 29 vCPU-hours."]}}